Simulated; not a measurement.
{"title": "Electromigration barriers: the Re vacancy in Al6Re", "crystal": {"formula": "Al6Re", "structure": "space group Cmcm", "space group": "Cmcm (63)", "r²SCAN conventional cell's edges in Å, and its angles": [7.59, 6.573, 8.999, 90.0, 90.0, 90.0]}, "method": "Plane-wave PAW DFT in our DFT code, in a periodic cell of 224 sites, at the perfect crystal's lattice at 0 K, with no spin–orbit coupling or zero-point energy. The learned potential PET-MAD proposed the starting structures, and gives none of the values. Structures and vibrations are r²SCAN's, without spin, with 0.25 eV of Gaussian smearing and k-points about 0.24 Å⁻¹ apart. Energies are single points on an interpolated mesh that is three times as fine, extrapolated from 0.15 eV of smearing to none, each with a search for lower electronic and magnetic states at 0.35 Å⁻¹. PBEsol and RPBE take those structures, scaled to their own volumes of the crystal. The smooth cutoff's middle is 420 eV in r²SCAN and 360 eV in the others. Each energy is corrected to zero pressure, by r²SCAN's stress and bulk modulus. In our usual cell, of 112 sites, the defect came too near its own image, so the whole search was repeated in this wider one. Forms or routes that had seemed lower in a narrower cell were then tried in this one by DFT, where they fitted. The runs below include every cell's, and our tests of size began from the usual cells. The chemical potentials come from a bulk cell of 112 sites, with this defect's own free energy taken from the wider one. The vibrations of the saddle of hop 10 were run separately, in 43 minutes on an H100, and aren't among its listed runs.", "lab_check": "This method missed its lab check. The main method differed from the measured values of 12 energies of vacancies' formation and migration by 12% on average; 5 elements' activation energies of self-diffusion by 3% on average; 5 elements' diffusion coefficients at high temperatures by a factor of 6.9 on average (all too low); 7 tracers' activation energies in compounds by 27% on average (5 too high); and 4 tracers' diffusion coefficients in compounds by a factor of 110 on average (all too low). Those are in Al, Co, Cu, Mo, MoSi2, Ni2Si, Ni3Al, NiAl, TiAl and W, and we found no firm value for Ru, Rh or Ir. Only the compounds' tracers were outside our limits. Compounds were taken as exactly stoichiometric, though a slight excess of one element can move their energies by more than these misses.", "our_tests": "In r²SCAN, in five or six crystals of high symmetry, cells of over twice the size moved 24 single defects' formation energies by 2% on average (0.13 eV at most), and 10 vacancies' barriers by 2% (0.08 eV). One of those cells' 9 searches for an interstitial missed its lowest form, by 0.2 eV. Denser k-points moved such energies by under 1% on average, and prefactors by up to threefold. A second search, on another potential, repeated 20 of 20 defects' barriers, and VASP's single points differed on 13 by under 1% on average (0.04 eV at most). A search can still miss a lower form or route. ", "about": "As this defect travels it carries 1 Re atom the other way. A migration barrier is the highest saddle of the lowest route found on which the defect advances without end, over the lowest form that has the same atoms, which needn't lie on that route. How much it carries depends on its number too, so the activation energy adds its formation energy, with atoms taken from or given to the bulk. That is an effective energy at 300 °C, with the chemical potentials that the bulk's single defects set at the exact composition. Rates are from classical harmonic transition-state theory, with the forms in equilibrium with each other, and are poor for barriers under about 0.15 eV. All methods use r²SCAN's vibrations of all the free atoms, in which any mode under 1.0 THz counts as that, but for a saddle's unstable one. Diffusion is that of a walk on the listed hops. A hop with no prefactor of its own takes that of r²SCAN's limiting one, and a form with no vibrations of its own takes the entropy of r²SCAN's lowest. The walk's count of parallel paths can be threefold off. The temperatures stand for a working chip, an accelerated test and the hottest step in making its wiring, at zero pressure. The current's force isn't calculated here. Lengths are in Å, volumes in Å³, charges in e and moments in μB. Bader charges are rough, and are left out where the program found their basins unstable.", "search": {"about": "The potential tried hops of near atoms of either element into an empty site, and of two in a chain where one alone fell back. The defect had to stay within about 5 Å across, with at most three further misplaced atoms or empty sites. It sought no saddle over 7 eV. r²SCAN screened the likely hops by single points, and refined the lowest routes by climbing-image elastic bands.", "on the potential": {"forms": 88, "elastic bands": 992}, "in r²SCAN": {"single points": 30, "relaxations": 13, "elastic bands": 24}}, "effective formation energy of its lowest form, eV": {"r²SCAN": 1.2, "PBEsol": 1.22, "RPBE": 1.07, "spread": "0.16 eV, or 14% of their mean size"}, "supercell": [[0.0, -13.1459, -8.9986], [0.0, 13.1459, -8.9986], [15.1801, 0.0, 8.9986]], "perfect crystal, in r²SCAN": {"Al": {}, "Re": {}}, "forms, with energies over each method's lowest": [{"form": 1, "energy, eV": {"r²SCAN": 0.0, "PBEsol": 0.0, "RPBE": 0.0}, "in r²SCAN": {"parts": [{"part": "Re vacancy", "neighbours": {"Al": "2 at 2.41, 2 at 2.51, 4 at 2.64, 2 at 2.65"}, "neighbours in the perfect cell": {"Al": "2 at 2.52, 2 at 2.59, 4 at 2.63, 2 at 2.66"}}], "structure": {"elements, in order": "Al192Re31", "positions": [[2.4331, 6.618, -8.9948], [5.1576, 6.6229, -4.5028], [5.157, 6.618, -8.9948], [2.4324, 6.6228, -4.5028], [3.795, 4.2509, -3.7157], [3.7949, 8.8602, -8.0751], [3.7951, 4.1246, -0.9822], [3.7949, 8.8633, -5.425], [5.1809, 4.7554, -6.7466], [2.4255, -4.6384, -11.1976], [2.4091, 4.7553, -6.7464], [5.1645, -4.6384, -11.1977], [2.4617, -0.0114, -9.0011], [5.129, -0.0171, -4.4971], [5.1283, -0.0113, -9.0011], [2.461, -0.017, -4.4971], [3.795, -2.4185, -3.572], [3.7949, 2.4042, -8.1125], [3.7951, -2.4103, -0.8464], [3.795, 2.3936, -5.3715], [5.1579, -1.9199, -6.7504], [2.4314, 1.9296, -2.2573], [2.4321, -1.9199, -6.7502], [5.1587, 1.9295, -2.2575], [2.4647, 0.0162, -0.003], [5.1253, 0.0149, -13.4954], [5.1253, 0.0163, -0.003], [2.4647, 0.0152, -13.4954], [3.795, -2.4116, -12.6484], [3.795, -10.7268, -8.0939], [3.7951, -2.4151, -9.9226], [3.7951, -10.7288, -5.4036], [5.1884, 11.2151, -6.7494], [2.4311, 1.9299, -11.2428], [2.4016, 11.2151, -6.7493], [5.1589, 1.9298, -11.2431], [6.2634, 3.2697, -8.9843], [8.9197, 3.2939, -4.4978], [8.9194, 3.2941, -9.0001], [6.264, 3.2698, -4.5134], [7.5913, 0.862, -3.5888], [7.5369, 5.73, -8.0666], [7.5862, 0.8725, -0.9078], [7.5372, 5.7304, -5.4309], [8.9622, 1.3658, -6.7493], [6.2194, 5.2104, -2.2351], [6.2186, 1.3739, -6.7479], [8.9639, 5.1994, -2.2076], [6.2501, 3.2803, -0.0036], [8.9194, -9.8713, -4.499], [8.9192, 3.2747, -0.0005], [6.2506, -9.8658, -4.4962], [7.5863, 0.8723, -12.5902], [7.5913, -7.4596, -8.0947], [7.5916, 0.8624, -9.9091], [7.5912, -7.4596, -5.4032], [8.9592, 1.3572, 2.2495], [6.2197, -7.9357, -2.2655], [6.2185, 1.3545, 2.2496], [8.9641, -7.9465, -2.2917], [10.0532, 6.5767, 0.0032], [12.7127, -6.5803, -4.5046], [12.7128, 6.5655, 0.0053], [10.0532, -6.5693, -4.5026], [11.3843, -8.9928, -3.5941], [11.3835, -4.1525, -8.0909], [11.3859, -8.9928, -0.9052], [11.3834, -4.1525, -5.4069], [12.7609, 4.6587, 2.2496], [10.0172, -4.6441, -2.2614], [10.0175, 4.6409, 2.2496], [12.7528, -4.644, -2.2379], [13.8593, 9.8491, 0.0003], [1.3473, -3.3373, -13.5136], [1.3472, 9.8086, -8.9827], [13.8594, -3.2966, -4.4996], [-0.0443, -5.7456, -12.521], [-0.0046, -0.8698, -17.0935], [0.0018, -5.6796, -9.8561], [-0.0046, -0.8695, -14.4021], [1.3856, 7.9562, -6.7497], [13.8146, -1.3638, -2.2536], [13.8008, 7.9385, 2.2497], [1.3759, -1.3657, -11.2643], [2.4704, -6.595, -8.9999], [5.1196, -6.5929, -4.498], [5.1196, -6.5948, -8.9999], [2.4704, -6.5926, -4.498], [3.7949, 4.1277, -12.5224], [3.7949, -4.1631, -8.1033], [3.7952, 4.2415, -9.7929], [3.795, -4.1609, -5.3976], [5.1658, -8.5018, -6.7486], [2.4252, -4.6394, -2.2986], [2.4242, -8.5018, -6.7484], [5.1648, -4.6395, -2.2987], [6.2556, -3.2616, -8.9972], [8.9191, -3.2723, -4.4965], [8.9193, -3.2722, -9.0014], [6.2553, -3.2613, -4.5008], [7.5884, -5.6798, -3.6417], [7.5924, -0.8611, -8.0875], [7.6338, -5.746, -0.9765], [7.5933, -0.8611, -5.411], [8.9535, -5.208, -6.7489], [6.2143, -1.3661, -2.2319], [6.2188, -5.2134, -6.7493], [8.9555, -1.364, -2.2459], [6.2428, -3.3375, 0.0159], [8.9107, 9.8493, -4.4996], [8.9108, -3.2968, 0.0003], [6.2426, 9.8087, -4.515], [7.6343, 7.4003, -3.5225], [7.5946, -0.8698, 0.9037], [7.5882, 7.4663, -0.8575], [7.5946, -0.8696, 3.5951], [8.9693, 7.9385, -6.7489], [6.2141, -1.3657, -11.2642], [6.2043, 7.9562, -6.7497], [8.9555, -1.3638, -11.2522], [10.0541, -0.0013, -8.9994], [12.7148, 0.0071, -4.4987], [12.7147, 0.007, -8.9992], [10.0542, -0.0011, -4.4986], [11.3889, -2.4155, -3.594], [11.3835, 2.4148, -8.0919], [11.3811, -2.4156, -0.9055], [11.3835, 2.4149, -5.4063], [12.754, -1.9205, -6.7489], [10.0138, 1.9223, -2.2554], [10.0155, -1.9236, -6.7491], [12.7561, 1.9224, -2.2438], [10.0553, 0.0069, -0.0006], [12.716, -0.0011, 4.5001], [12.716, -0.0013, -0.0008], [10.0554, 0.007, 4.4999], [11.3812, 10.7305, -3.594], [11.3866, 2.4148, 0.9067], [11.389, 10.7303, -0.9055], [11.3866, 2.4149, 3.5923], [12.7546, -1.9236, 2.2495], [10.014, -11.2235, -2.2438], [10.0161, -1.9205, 2.2497], [12.7563, -11.2236, -2.2554], [13.8507, 3.2942, -0.0015], [1.326, 3.2697, -4.5133], [1.3267, 3.27, -8.9843], [13.8504, 3.2939, 4.5008], [-0.0013, 0.862, -3.5887], [0.0532, 5.73, -8.0666], [0.0039, 0.8726, -0.9077], [0.0527, 5.7304, -5.4309], [1.3714, 1.3738, -6.748], [13.8062, -7.9465, -2.2076], [13.8078, 1.3658, 2.2493], [1.3707, -7.9355, -11.2338], [10.0573, -6.5803, 0.0053], [12.7169, 6.5766, -4.5026], [12.7169, -6.5692, 0.0033], [10.0574, 6.5657, -4.5046], [11.3858, 4.1531, -3.5941], [11.3866, -4.1525, 0.9077], [11.3842, 4.1532, -0.9052], [11.3867, -4.1526, 3.5917], [12.7526, 4.6409, -6.749], [10.0174, 8.502, -2.2379], [10.0092, 4.6587, -6.7489], [12.7529, 8.5018, -2.2614], [13.8508, -3.2722, -0.0028], [1.3347, -3.2613, -4.5008], [1.3344, -3.2614, -8.9972], [13.851, -3.2723, 4.5021], [0.0016, 7.4662, -12.6403], [-0.0025, -0.8611, -8.0875], [-0.0437, 7.3999, -9.9751], [-0.0033, -0.8611, -5.411], [1.3712, -5.2133, -6.7494], [13.8146, -1.3639, 6.7528], [13.8166, -5.208, 2.2497], [1.3757, -1.3661, -2.232], [13.851, -9.8712, -0.0005], [1.3394, 3.2799, -13.4948], [1.34, -9.8654, -9.0022], [13.8507, 3.2746, -4.499], [0.0037, 0.8722, -12.59], [-0.0013, -7.4596, -8.0946], [-0.0016, 0.8625, -9.9089], [-0.0012, -7.4597, -5.4031], [1.3715, 1.3546, -15.7477], [13.806, 5.1994, -2.2917], [13.8109, 1.3572, -6.7491], [1.3704, 5.2102, -11.2641], [3.795, 6.3051, -2.2726], [3.795, 0.2977, -6.749], [3.795, -0.2806, -2.2462], [3.795, -12.8884, -6.7493], [3.795, -0.2796, -11.252], [7.5939, 3.5701, -6.7487], [7.5848, 3.0081, -2.2582], [7.5877, -9.5866, -6.749], [7.585, 3.0081, -11.2401], [11.3759, -6.2913, -6.749], [11.3851, -6.8524, -2.2497], [-0.0065, -3.0053, -15.7475], [0.0076, -3.5712, -11.2555], [3.795, -6.2992, -6.749], [3.795, 6.3042, -11.2252], [7.5871, -3.0034, -6.7491], [7.5824, -3.5715, -2.2422], [7.5965, -3.0053, 2.2496], [7.5824, 9.5747, -2.2569], [11.3832, 0.2782, -6.749], [11.385, -0.283, -2.2496], [11.3869, 0.2781, 2.2496], [11.3851, 12.863, -2.2496], [-0.0039, 3.5701, -6.7487], [0.0052, 3.0081, -2.2581], [11.3942, -6.2913, 2.2496], [11.385, 6.2936, -2.2497], [0.0029, -3.0034, -6.749], [0.0077, 9.5744, -11.2408], [0.0023, -9.5866, -6.749], [0.005, 3.0081, -11.2401]]}}}, {"form": 2, "energy, eV": {"r²SCAN": 0.43, "PBEsol": 0.49, "RPBE": 0.43}, "in r²SCAN": {"parts": [{"part": "Al vacancy", "site's multiplicity and symmetry": "8, m.."}, "Al on Re's site"], "the parts' distances from each other, from an antisite's lattice site": [2.52]}}, {"form": 3, "energy, eV": {"r²SCAN": 1.22, "PBEsol": 1.2, "RPBE": 1.16}, "in r²SCAN": {"parts": ["Re vacancy", "Al on Re's site", {"part": "Re on Al's site", "site's multiplicity and symmetry": "8, 2.."}], "the parts' distances from each other, from an antisite's lattice site": [4.53, 2.63, 2.63]}}, {"form": 4, "energy, eV": {"r²SCAN": 1.82, "PBEsol": 1.83, "RPBE": 1.72}, "in r²SCAN": {"parts": [{"part": "Al vacancy", "site's multiplicity and symmetry": "8, m.."}, "Al on Re's site", "Al on Re's site", {"part": "Re on Al's site", "site's multiplicity and symmetry": "8, 2.."}], "the parts' distances from each other, from an antisite's lattice site": [4.15, 2.52, 2.9, 4.53, 2.63, 2.63]}}, {"form": 5, "energy, eV": {"r²SCAN": 2.01, "PBEsol": 2.05, "RPBE": 2.0}, "in r²SCAN": {"parts": ["Re vacancy", "Al on Re's site", {"part": "Re on Al's site", "site's multiplicity and symmetry": "8, ..m"}], "the parts' distances from each other, from an antisite's lattice site": [5.02, 2.66, 2.59], "other atoms far off any site, with that distance": [["Al", 0.65]]}}, {"form": 6, "energy, eV": {"r²SCAN": 2.18, "PBEsol": 2.18, "RPBE": 2.12}, "in r²SCAN": {"parts": ["Re vacancy", "Al on Re's site", {"part": "Re on Al's site", "site's multiplicity and symmetry": "8, ..m"}], "the parts' distances from each other, from an antisite's lattice site": [5.02, 2.59, 2.66], "other atoms far off any site, with that distance": [["Al", 0.9], ["Al", 0.78], ["Al", 0.7]]}}, {"form": 7, "energy, eV": {"r²SCAN": 2.84, "PBEsol": 2.88, "RPBE": 2.8}, "in r²SCAN": {"parts": ["Re vacancy", "Re vacancy", {"part": "Re on Al's site", "site's multiplicity and symmetry": "8, ..m"}, {"part": "Al interstitial", "neighbours": {"Re": "1 at 2.47, 1 at 2.56", "Al": "2 at 2.63, 1 at 2.67, 2 at 2.80, 1 at 2.90, 2 at 3.01"}}], "dumbbell": "Al and Al share Al's site, 2.63 Å apart.", "the parts' distances from each other, from an antisite's lattice site": [5.02, 2.66, 3.34, 2.59, 4.06, 2.01], "other atoms far off any site, with that distance": [["Al", 1.18], ["Al", 1.17], ["Al", 0.75], ["Al", 0.74]]}}], "hops, with energies likewise": [{"hop": 1, "from form": 2, "to form": 2, "moves": ["Al goes 2.42 Å along about ⟨001⟩, from Al's site to Al's site"], "saddle, eV": {"r²SCAN": 1.29, "PBEsol": 1.2, "RPBE": 1.13}}, {"hop": 2, "from form": 1, "to form": 2, "moves": ["Al goes 2.77 Å, from Al's site to Al's site", "Al goes 2.58 Å, from Al's site to Re's site"], "saddle, eV": {"r²SCAN": 1.39, "PBEsol": 1.3, "RPBE": 1.21}}, {"hop": 3, "from form": 5, "to form": 5, "moves": ["Al goes 0.91 Å along about ⟨01-1⟩", "Al goes 0.91 Å along about ⟨011⟩"], "saddle, eV": {"r²SCAN": 2.05, "PBEsol": 2.06, "RPBE": 2.03}}, {"hop": 4, "from form": 4, "to form": 3, "moves": ["Al goes 2.9 Å, from Al's site to Al's site", "Al goes 2.22 Å, from Re's site to Al's site"], "saddle, eV": {"r²SCAN": 2.19, "PBEsol": 2.26, "RPBE": 2.12}}, {"hop": 5, "from form": 3, "to form": 4, "moves": ["Al goes 2.36 Å along about ⟨021⟩, from Al's site to Re's site"], "saddle, eV": {"r²SCAN": 2.42, "PBEsol": 2.33, "RPBE": 2.22}}, {"hop": 6, "from form": 3, "to form": 2, "moves": ["Re goes 2.67 Å, from Al's site to Re's site", "Al goes 2.64 Å, from Al's site to Al's site"], "saddle, eV": {"r²SCAN": 3.41, "PBEsol": 3.31, "RPBE": 3.2}, "r²SCAN Vineyard prefactor from form 1, THz": 210.0, "note": "To within 0.15 Å, its saddle is also that of hop 7, and they share its rate in the diffusion."}, {"hop": 7, "from form": 1, "to form": 3, "moves": ["Re goes 2.68 Å, from Re's site to Al's site", "Al goes 2.65 Å, from Al's site to Re's site", "Al swings aside and back"], "saddle, eV": {"r²SCAN": 3.41, "PBEsol": 3.31, "RPBE": 3.2}, "r²SCAN Vineyard prefactor from form 1, THz": 220.0, "note": "To within 0.15 Å, its saddle is also that of hop 6, and they share its rate in the diffusion."}, {"hop": 8, "from form": 1, "to form": 5, "moves": ["Re goes 2.47 Å along about ⟨2-10⟩, from Re's site to Al's site", "Al goes 2.31 Å along about ⟨1-20⟩, from Al's site to Re's site"], "saddle, eV": {"r²SCAN": 3.55, "PBEsol": 3.38, "RPBE": 3.24}, "note": "To within 0.15 Å, its saddle is also that of this hop in another orientation, and they share its rate in the diffusion."}, {"hop": 9, "from form": 1, "to form": 7, "moves": ["Re goes 2.31 Å, from Re's site to Al's site", "Al goes 2.03 Å along about ⟨120⟩, from Al's site to off the sites", "Al goes 1.22 Å, from Al's site to off the sites", "Al goes 1.22 Å, from Al's site to off the sites"], "saddle, eV": {"r²SCAN": 3.71, "PBEsol": 3.6, "RPBE": 3.49}}, {"hop": 10, "from form": 1, "to form": 6, "moves": ["Al goes 2.68 Å along about ⟨2-10⟩, from Al's site to Re's site", "Re goes 2.53 Å, from Re's site to Al's site"], "saddle, eV": {"r²SCAN": 3.81, "PBEsol": 3.61, "RPBE": 3.46}, "r²SCAN Vineyard prefactor from form 1, THz": 150.0}, {"hop": 11, "from form": 5, "to form": 6, "moves": ["Al goes 4.92 Å along about ⟨1-10⟩, from Re's site to Re's site", "Re swings aside and back", "Al goes 0.74 Å"], "saddle, eV": {"r²SCAN": 3.89, "PBEsol": 3.88, "RPBE": 3.7}, "r²SCAN Vineyard prefactor from form 1, THz": 16.0}], "directions": {"along a": {"the hops in one period of r²SCAN's route, each in some orientation and sense": [11, 10, 8], "limiting hop": {"r²SCAN": 11, "PBEsol": 11, "RPBE": 11}, "migration barrier, eV": {"r²SCAN": 3.89, "PBEsol": 3.88, "RPBE": 3.7, "spread": "0.19 eV, or 5% of their mean size"}, "activation energy, with its formation, eV": {"r²SCAN": 5.09, "PBEsol": 5.1, "RPBE": 4.77, "spread": "0.33 eV, or 7% of their mean size"}, "r²SCAN migration volume": 6.0, "rates": {"r²SCAN unstable mode, i THz": 1.4, "r²SCAN Vineyard prefactor from form 1, in the fixed cell, THz": 16.0, "modes too soft to be harmonic, which count as 1.0 THz, with a slightly unstable one negative": [0.6], "prefactor with thermal expansion, as used, THz": 94.0, "log10 of the passages over one such saddle each way, per second, over the number of defects in the lowest form": {"100 °C": {"r²SCAN": -38.6, "PBEsol": -38.4, "RPBE": -36.1, "spread": 2.5}, "300 °C": {"r²SCAN": -20.2, "PBEsol": -20.1, "RPBE": -18.6, "spread": 1.6}, "400 °C": {"r²SCAN": -15.2, "PBEsol": -15.0, "RPBE": -13.8, "spread": 1.4}}}, "log10 of the defect's own diffusion coefficient at 300 °C, in cm²/s": {"r²SCAN": -34.5, "PBEsol": -34.3, "RPBE": -32.8}, "limiting saddle, in r²SCAN": {"moving atoms": [{"element": "Al", "off the straight line": 0.43, "neighbours": {"Al": "3 at 2.57, 1 at 2.59, 1 at 2.67, 1 at 2.73, 1 at 3.14, 1 at 3.20", "Re": "1 at 2.74"}}, {"element": "Re", "off the straight line": 1.65, "neighbours": {"Al": "1 at 2.48, 1 at 2.52, 2 at 2.56, 1 at 2.62, 1 at 2.69, 1 at 2.74, 1 at 2.88"}}, {"element": "Al", "off the straight line": 0.07, "neighbours": {"Re": "1 at 2.48, 1 at 2.50", "Al": "1 at 2.64, 1 at 2.66, 1 at 2.68, 2 at 2.77, 1 at 2.79, 1 at 2.81, 1 at 3.06, 1 at 3.10"}}], "structure": {"elements, in order": "Al192Re31", "positions": [[2.4203, 6.6555, -9.038], [5.1965, 6.9082, -4.4297], [5.1934, 6.5288, -9.0537], [2.5475, 6.4282, -4.5866], [3.6452, 3.9508, -3.0777], [3.8088, 8.8039, -8.0869], [3.8167, 4.4857, -0.4529], [3.7207, 8.9174, -5.4459], [6.5731, 3.6555, -6.6711], [2.4486, -4.6243, -11.3286], [2.3382, 4.8081, -6.9089], [5.1795, -4.5814, -11.1689], [2.4962, 0.1759, -9.0001], [5.1264, -0.1695, -4.4702], [5.1173, -0.0081, -8.9875], [2.4382, -0.182, -4.5158], [3.8038, -2.4948, -3.5341], [4.1525, 2.7741, -7.5637], [3.7745, -2.4501, -0.8329], [3.76, 2.1397, -5.0218], [5.1798, -1.9167, -6.7439], [2.3673, 1.7775, -2.2969], [2.43, -1.9158, -6.8258], [5.1246, 1.8676, -1.9888], [2.4599, -0.007, -0.003], [5.1289, 0.0488, -13.4995], [5.1483, -0.1108, 0.0218], [2.4575, -0.0191, -13.506], [3.8373, -2.3783, -12.6498], [3.8323, -10.8505, -8.2149], [3.7762, -2.3859, -9.9182], [3.785, -10.7171, -5.4689], [5.1849, 11.1842, -6.6853], [2.4177, 1.9285, -11.3233], [2.4012, 11.212, -6.8053], [5.1708, 1.9218, -11.3161], [6.1798, 3.5138, -9.2045], [8.853, 3.4236, -4.5202], [8.9421, 3.3577, -9.0139], [6.1158, 3.2429, -4.1707], [7.5765, 0.9749, -3.7087], [7.5682, 5.6886, -8.0842], [7.6131, 0.8108, -0.9667], [7.3313, 5.7573, -5.4287], [8.9701, 1.5373, -6.783], [6.2319, 5.2538, -2.0984], [6.2414, 1.09, -6.5734], [8.9545, 5.2147, -2.1286], [6.2857, 3.2749, 0.0414], [8.9369, -9.8827, -4.5072], [8.9414, 3.2396, 0.0255], [6.2602, -9.8841, -4.5137], [7.6072, 0.8731, -12.5678], [7.6001, -7.481, -8.136], [7.6017, 0.9246, -9.8564], [7.5958, -7.4572, -5.416], [8.9724, 1.3462, 2.2606], [6.2492, -7.8816, -2.404], [6.2278, 1.3426, 2.2469], [8.9821, -7.9338, -2.351], [10.0574, 6.6026, -0.0044], [12.72, -6.5239, -4.5191], [12.708, 6.5757, -0.0252], [10.0545, -6.5289, -4.522], [11.4107, -8.9573, -3.6729], [11.3942, -4.1427, -8.1183], [11.4463, -9.0378, -1.0039], [11.4057, -4.1382, -5.44], [12.7533, 4.6708, 2.2316], [10.0262, -4.6364, -2.2546], [10.0242, 4.6445, 2.2358], [12.7593, -4.6389, -2.2667], [13.8586, 9.8602, -0.0228], [1.3375, -3.1883, -13.5175], [1.3443, 9.7511, -8.9954], [13.8605, -3.3191, -4.5255], [0.0257, -5.7389, -12.5575], [-0.0092, -0.8775, -17.1297], [-0.046, -5.6697, -9.8921], [-0.0236, -0.846, -14.4432], [1.3886, 7.9561, -6.7304], [13.8144, -1.3669, -2.3077], [13.8071, 7.9415, 2.2034], [1.383, -1.3412, -11.1931], [2.4517, -6.3473, -9.0316], [5.1115, -6.5577, -4.5214], [5.1714, -6.3939, -9.0048], [2.4683, -6.6304, -4.5209], [3.8001, 4.1232, -12.5551], [3.8251, -4.1036, -8.0659], [3.6609, 4.1508, -9.8327], [3.7705, -4.176, -5.4021], [5.1767, -8.5101, -6.7793], [2.4122, -4.6672, -2.3469], [2.4253, -8.5086, -6.8111], [5.1832, -4.6621, -2.2534], [6.2675, -3.2341, -9.0048], [8.9443, -3.3444, -4.5216], [8.9413, -3.2356, -9.0162], [6.2446, -3.3094, -4.516], [7.5894, -5.6727, -3.6469], [7.6192, -0.8269, -8.0576], [7.6518, -5.6963, -0.9622], [7.6341, -0.9891, -5.2636], [8.9577, -5.2065, -6.804], [6.2401, -1.3661, -2.2495], [6.2453, -5.2149, -6.7215], [8.9721, -1.3544, -2.2983], [6.2554, -3.2746, -0.0088], [8.9123, 9.8631, -4.5089], [8.92, -3.2585, -0.0249], [6.2407, 9.7268, -4.528], [7.6892, 7.4278, -3.5021], [7.6183, -0.8534, 0.942], [7.6353, 7.5363, -0.8271], [7.5883, -0.9062, 3.6341], [8.9898, 7.9387, -6.7614], [6.2224, -1.3379, -11.2796], [6.1736, 7.9693, -6.8386], [8.9625, -1.3301, -11.2737], [10.0637, -0.0059, -9.0066], [12.7123, 0.0538, -4.5182], [12.7175, 0.036, -9.0185], [10.0583, 0.0279, -4.5248], [11.3996, -2.3979, -3.6367], [11.3422, 2.4382, -8.1136], [11.3831, -2.4201, -0.9441], [11.2904, 2.4738, -5.467], [12.7583, -1.8999, -6.765], [10.0141, 1.9282, -2.2628], [10.0216, -1.9034, -6.7446], [12.7527, 1.9227, -2.1944], [10.0592, -0.0121, -0.0148], [12.7268, 0.0079, 4.482], [12.7257, -0.0465, -0.0145], [10.0614, 0.0091, 4.4891], [11.3838, 10.7459, -3.619], [11.4143, 2.3877, 0.8755], [11.4058, 10.7423, -0.9285], [11.4152, 2.4049, 3.5683], [12.7601, -1.9333, 2.228], [10.0364, -11.2094, -2.2567], [10.0249, -1.9334, 2.2532], [12.7878, -11.2157, -2.3117], [13.8503, 3.3415, -0.0221], [1.3837, 3.3967, -4.5807], [1.325, 3.1671, -8.9657], [13.882, 3.2928, 4.4792], [0.0085, 0.8762, -3.6374], [0.0392, 5.7367, -8.1148], [-0.0159, 0.878, -0.9416], [0.0042, 5.7608, -5.4823], [1.4251, 1.4207, -6.6873], [13.8153, -7.9445, -2.2645], [13.8317, 1.3564, 2.2031], [1.3623, -7.8671, -11.1278], [10.0358, -6.6537, 0.0062], [12.6879, 6.574, -4.5248], [12.7064, -6.5895, -0.0171], [10.0043, 6.4626, -4.5575], [11.3979, 4.1105, -3.5325], [11.3913, -4.1541, 0.8857], [11.3848, 4.1931, -0.8617], [11.3894, -4.1619, 3.581], [12.7661, 4.6413, -6.7813], [10.0301, 8.5307, -2.2514], [10.0079, 4.6554, -6.7914], [12.751, 8.5016, -2.2945], [13.8561, -3.2372, -0.0336], [1.3355, -3.213, -4.5214], [1.3481, -3.3695, -9.0203], [13.8506, -3.2671, 4.4743], [-0.0013, 7.4879, -12.6901], [0.0515, -0.8835, -8.1455], [-0.0535, 7.4073, -10.0124], [-0.0198, -0.8503, -5.4696], [1.3593, -5.2211, -6.7057], [13.8164, -1.351, 6.7278], [13.8107, -5.205, 2.22], [1.367, -1.3798, -2.2026], [13.8751, -9.8804, -0.0333], [1.3377, 3.3064, -13.5161], [1.3712, -9.9067, -9.0154], [13.8442, 3.2543, -4.5284], [0.0086, 0.8778, -12.6106], [0.028, -7.4642, -8.1333], [-0.0208, 0.8689, -9.9286], [-0.0197, -7.4579, -5.4335], [1.3722, 1.3483, -15.7551], [13.7938, 5.2188, -2.3091], [13.7949, 1.3784, -6.7828], [1.352, 5.2183, -11.2894], [3.8272, 6.3121, -2.2753], [3.8006, 0.2807, -6.7445], [3.797, -0.3455, -2.2422], [3.8015, -12.907, -6.7526], [3.8023, -0.2532, -11.2469], [4.3665, 4.6083, -5.3573], [7.5995, 3.0154, -2.2046], [7.6002, -9.594, -6.7391], [7.5994, 3.0302, -11.2427], [11.3748, -6.2808, -6.7671], [11.3819, -6.8527, -2.2601], [-0.0047, -3.0021, -15.7649], [0.0222, -3.568, -11.2888], [3.8004, -6.3028, -6.7778], [3.7921, 6.2868, -11.2453], [7.6042, -2.9949, -6.7672], [7.5988, -3.5526, -2.2742], [7.5986, -3.026, 2.2329], [7.6043, 9.6199, -2.258], [11.3743, 0.3013, -6.7637], [11.3859, -0.2738, -2.2765], [11.3973, 0.2695, 2.2348], [11.3946, 12.8763, -2.2636], [-0.0267, 3.5871, -6.7729], [0.0677, 3.0268, -2.289], [11.3943, -6.2956, 2.2264], [11.3565, 6.2957, -2.2824], [0.011, -3.008, -6.7797], [0.0019, 9.5796, -11.2679], [0.014, -9.5848, -6.7723], [-0.0137, 3.0185, -11.2615]]}}}, "along b": {"the hops in one period of r²SCAN's route, each in some orientation and sense": [11, 10, 8], "limiting hop": {"r²SCAN": 11, "PBEsol": 11, "RPBE": 11}, "energies and rates": "the same as along a", "log10 of the defect's own diffusion coefficient at 300 °C, in cm²/s": {"r²SCAN": -34.6, "PBEsol": -34.5, "RPBE": -33.0}}, "along c": {"the hops in one period of r²SCAN's route, each in some orientation and sense": [7, 5, 4, 7, 7, 5, 4, 7], "limiting hop": {"r²SCAN": 7, "PBEsol": 7, "RPBE": 7}, "migration barrier, eV": {"r²SCAN": 3.41, "PBEsol": 3.31, "RPBE": 3.2, "spread": "0.21 eV, or 6% of their mean size"}, "activation energy, with its formation, eV": {"r²SCAN": 4.6, "PBEsol": 4.54, "RPBE": 4.27, "spread": "0.34 eV, or 8% of their mean size"}, "r²SCAN migration volume": 1.1, "rates": {"r²SCAN unstable mode, i THz": 2.3, "r²SCAN Vineyard prefactor from form 1, in the fixed cell, THz": 220.0, "modes too soft to be harmonic, which count as 1.0 THz, with a slightly unstable one negative": [0.6], "prefactor with thermal expansion, as used, THz": 310.0, "log10 of the passages over one such saddle each way, per second, over the number of defects in the lowest form": {"100 °C": {"r²SCAN": -31.5, "PBEsol": -30.2, "RPBE": -28.7, "spread": 2.8}, "300 °C": {"r²SCAN": -15.5, "PBEsol": -14.6, "RPBE": -13.6, "spread": 1.9}, "400 °C": {"r²SCAN": -11.0, "PBEsol": -10.3, "RPBE": -9.5, "spread": 1.5}}}, "log10 of the defect's own diffusion coefficient at 300 °C, in cm²/s": {"r²SCAN": -30.2, "PBEsol": -29.3, "RPBE": -28.4}, "limiting saddle, in r²SCAN": {"moving atoms": [{"element": "Re", "off the straight line": 0.15, "neighbours": {"Al": "3 at 2.53, 1 at 2.55, 1 at 2.67, 1 at 2.83, 1 at 2.93, 1 at 2.96, 1 at 3.01"}}, {"element": "Al", "off the straight line": 0.15, "neighbours": {"Al": "2 at 2.56, 1 at 2.60, 1 at 2.67, 1 at 2.69, 1 at 2.76, 1 at 2.82, 1 at 2.91, 1 at 3.11, 1 at 3.19", "Re": "1 at 3.01"}}, {"element": "Al", "off the straight line": 0.52, "neighbours": {"Al": "1 at 2.60, 1 at 2.73, 1 at 2.76, 1 at 2.78, 1 at 2.79, 1 at 2.86, 1 at 3.08, 1 at 3.31", "Re": "1 at 2.70, 1 at 2.96"}}], "structure": {"elements, in order": "Al192Re31", "positions": [[2.4554, 6.7435, -8.9996], [4.1483, 6.5612, -6.2988], [5.1503, 6.7118, -9.0276], [2.2927, 6.3446, -4.4883], [3.868, 4.1564, -3.7129], [3.8234, 8.9179, -7.8115], [3.8301, 4.3222, -1.0394], [3.8871, 8.6527, -4.8563], [5.0537, 4.3031, -7.1125], [2.5131, -4.8714, -11.2608], [2.3626, 4.6399, -6.8853], [5.2448, -4.4295, -11.2137], [2.435, -0.1928, -9.0107], [5.1373, 0.0882, -4.5069], [5.1577, -0.1901, -9.0027], [2.4806, 0.0068, -4.5145], [3.8118, -2.3664, -3.6263], [3.7909, 2.1091, -8.5038], [3.7914, -2.4382, -0.8772], [3.7385, 2.4133, -5.5386], [5.167, -1.9405, -6.7012], [2.4322, 1.9676, -2.245], [2.4422, -1.9497, -6.7271], [5.1983, 1.9221, -2.1684], [2.4831, -0.0553, 0.0023], [5.173, 0.1454, -13.4841], [5.136, -0.0846, 0.0035], [2.4618, 0.1792, -13.4869], [3.8091, -2.1476, -12.9041], [3.8061, -10.7992, -8.2392], [3.7579, -2.4786, -10.0796], [3.8188, -10.6799, -5.492], [5.1913, 11.2023, -6.7534], [2.4453, 1.9569, -11.2067], [2.4169, 11.1967, -6.7562], [5.1643, 1.9572, -11.2213], [6.3211, 3.2067, -9.0493], [8.8528, 3.4214, -4.4822], [8.9193, 3.3702, -8.9649], [6.2426, 2.9921, -4.4966], [7.6418, 0.8056, -3.5429], [7.4896, 5.8192, -7.8721], [7.602, 0.8624, -0.8754], [6.5392, 5.6585, -5.2684], [8.9444, 1.3989, -6.7162], [6.309, 5.0977, -2.2502], [6.193, 1.3479, -6.8416], [8.9739, 5.2381, -2.1801], [6.2485, 3.3399, -0.0245], [8.9269, -9.8692, -4.5072], [8.9364, 3.283, 0.0038], [6.2531, -9.8828, -4.5029], [7.6247, 0.8964, -12.5736], [7.6107, -7.4257, -8.0853], [7.6066, 0.8616, -9.909], [7.5955, -7.4522, -5.3942], [8.9762, 1.3818, 2.2358], [6.213, -7.9311, -2.2845], [6.223, 1.3651, 2.1982], [8.9569, -7.93, -2.2898], [10.0712, 6.5846, 0.0092], [12.7019, -6.6045, -4.4841], [12.7236, 6.5715, 0.014], [10.0517, -6.55, -4.4904], [11.3756, -8.9833, -3.5853], [11.4053, -4.1508, -8.0901], [11.398, -8.995, -0.8989], [11.4038, -4.1481, -5.404], [12.7501, 4.6415, 2.2254], [10.0228, -4.6385, -2.2304], [10.0155, 4.6527, 2.2609], [12.7812, -4.6668, -2.2404], [13.8859, 9.8521, 0.0034], [1.3839, -3.3472, -13.5119], [1.3892, 9.8049, -8.9676], [13.8871, -3.2883, -4.4933], [-0.0174, -5.7846, -12.5259], [-0.0003, -0.867, -17.089], [0.0888, -5.7438, -9.9045], [0.0401, -0.8637, -14.4048], [1.397, 7.9711, -6.6665], [13.8266, -1.4009, -2.2223], [13.8058, 7.9544, 2.2152], [1.3887, -1.372, -11.3625], [2.4059, -6.6994, -8.9465], [5.1229, -6.5777, -4.5203], [5.1412, -6.5778, -9.1573], [2.486, -6.5648, -4.5182], [3.7961, 4.1093, -12.497], [3.8168, -4.1718, -8.1857], [3.7792, 4.3534, -9.6622], [3.8072, -4.1619, -5.4438], [5.1762, -8.4988, -6.7487], [2.4428, -4.6086, -2.3312], [2.4385, -8.5122, -6.6769], [5.1588, -4.6146, -2.3147], [6.2825, -3.1607, -9.003], [8.9334, -3.2766, -4.4837], [8.9472, -3.269, -8.9857], [6.2704, -3.2942, -4.5038], [7.5976, -5.6882, -3.6095], [7.6459, -0.844, -8.0583], [7.6546, -5.7462, -0.9229], [7.5709, -0.8703, -5.4003], [8.9664, -5.2064, -6.7394], [6.21, -1.3642, -2.2865], [6.2299, -5.2061, -6.7681], [8.9715, -1.3879, -2.2132], [6.2246, -3.2776, 0.0143], [8.9349, 9.8105, -4.4805], [8.9218, -3.255, 0.0012], [6.3177, 10.0322, -4.4773], [7.3244, 7.3913, -3.4994], [7.6164, -0.863, 0.912], [7.6098, 7.4781, -0.8939], [7.6245, -0.8032, 3.5858], [9.0081, 8.0054, -6.7911], [6.2367, -1.3247, -11.2905], [6.2936, 8.0713, -6.7898], [8.9917, -1.3289, -11.2334], [10.0709, 0.0199, -8.9866], [12.7276, -0.0143, -4.5013], [12.7245, 0.0398, -8.9891], [10.0661, -0.0673, -4.5024], [11.4031, -2.4421, -3.5653], [11.3642, 2.4494, -8.0448], [11.4137, -2.4053, -0.8785], [11.3641, 2.3961, -5.3557], [12.7693, -1.9098, -6.7609], [10.0409, 1.9183, -2.2783], [10.0338, -1.9292, -6.7464], [12.7606, 1.9212, -2.2557], [10.0744, -0.0086, 0.0015], [12.7368, -0.0245, 4.4986], [12.7271, 0.0311, -0.0111], [10.08, 0.0464, 4.5071], [11.3905, 10.7461, -3.5744], [11.3945, 2.4251, 0.9102], [11.412, 10.7547, -0.8842], [11.407, 2.4196, 3.5989], [12.7659, -1.9266, 2.2234], [10.0291, -11.2018, -2.2136], [10.0422, -1.9064, 2.2905], [12.7665, -11.2199, -2.2786], [13.8505, 3.2685, -0.0118], [1.3492, 3.3548, -4.4993], [1.3133, 3.2384, -9.0215], [13.8629, 3.3136, 4.4962], [0.0207, 0.8789, -3.6046], [0.0663, 5.737, -8.11], [0.0221, 0.8668, -0.9149], [-0.0587, 5.7353, -5.5029], [1.3827, 1.3514, -6.8116], [13.7711, -7.9493, -2.1897], [13.8195, 1.3639, 2.2708], [1.3429, -7.9622, -11.1898], [10.0297, -6.6427, 0.0409], [12.6826, 6.576, -4.4904], [12.6909, -6.5085, 0.0194], [9.9538, 6.6099, -4.4445], [11.37, 4.1824, -3.6044], [11.3792, -4.1633, 0.9144], [11.3945, 4.1501, -0.9146], [11.416, -4.131, 3.6118], [12.7127, 4.6324, -6.7166], [10.0213, 8.4957, -2.2215], [9.9251, 4.691, -6.6742], [12.7563, 8.5354, -2.259], [13.8747, -3.3579, -0.0027], [1.3522, -3.2583, -4.5115], [1.352, -3.2236, -9.0286], [13.8598, -3.219, 4.5079], [-0.0083, 7.5163, -12.6807], [-0.0357, -0.877, -8.0957], [-0.0479, 7.4041, -10.0185], [0.029, -0.8613, -5.4222], [1.3728, -5.2167, -6.7321], [13.8317, -1.3494, 6.7749], [13.7992, -5.1979, 2.3325], [1.3971, -1.3522, -2.2696], [13.8632, -9.8823, 0.0187], [1.3587, 3.2077, -13.5063], [1.3773, -9.7964, -9.0233], [13.8519, 3.2632, -4.5163], [-0.0147, 0.8642, -12.5938], [-0.1129, -7.3904, -7.979], [0.0229, 0.838, -9.9279], [-0.0049, -7.5063, -5.3201], [1.3907, 1.3558, -15.8032], [13.8223, 5.2009, -2.3177], [13.8183, 1.3661, -6.7326], [1.3782, 5.2139, -11.2874], [4.5166, 6.5698, -3.3085], [3.791, 0.251, -6.7887], [3.8008, -0.2405, -2.2553], [3.8136, -12.9032, -6.7335], [3.8006, -0.2442, -11.2453], [7.5109, 3.5907, -6.7056], [7.6433, 2.96, -2.2361], [7.5843, -9.5684, -6.7656], [7.6036, 3.026, -11.2384], [11.3873, -6.2899, -6.7379], [11.3685, -6.8489, -2.228], [-0.002, -2.9972, -15.7376], [0.0575, -3.6109, -11.2683], [3.8177, -6.3016, -6.8204], [3.7946, 6.3223, -11.243], [7.6062, -3.0074, -6.7438], [7.5809, -3.5789, -2.2294], [7.6325, -2.9614, 2.278], [7.6413, 9.634, -2.2431], [11.3827, 0.288, -6.7382], [11.4001, -0.2883, -2.2538], [11.4037, 0.2877, 2.2484], [11.4025, 12.8836, -2.2421], [0.0029, 3.5615, -6.7753], [-0.0143, 3.0057, -2.2458], [11.3407, -6.2859, 2.2966], [11.4153, 6.3043, -2.2359], [0.0102, -3.0125, -6.7606], [0.0249, 9.5898, -11.244], [0.0231, -9.5764, -6.765], [0.0032, 3.0016, -11.2543]]}}}}, "in a cell of 112 sites, which isn't used": {"effective formation energy, eV": {"r²SCAN": 1.17, "PBEsol": 1.2, "RPBE": 1.04}, "migration barrier, eV": {"along a": {"r²SCAN": 3.82, "PBEsol": 3.79, "RPBE": 3.61}, "along b": {"r²SCAN": 3.82, "PBEsol": 3.79, "RPBE": 3.61}, "along c": {"r²SCAN": 3.37, "PBEsol": 3.23, "RPBE": 3.13}}}, "for reference, copper's vacancy, calculated alike": {"migration barrier, eV": {"r²SCAN": 0.81, "PBEsol": 0.82, "RPBE": 0.69}, "activation energy, with its formation, eV": {"r²SCAN": 1.96, "PBEsol": 2.07, "RPBE": 1.68}}, "doubts": ["Some of these results are doubtful; see the notes after them."], "notes_on_the_results": {"doubts": ["The potential's search left paths untried or unsettled that might be lower."]}, "run_times": ["r²SCAN relaxation of the crystal, and its stresses in each functional, in our DFT code (14 atoms): 154 s on 16 vCPUs (Intel Xeon).", "r²SCAN relaxation in our DFT code, 3 runs (112 to 223 atoms): 28 to 253 s each on 16 vCPUs (AMD EPYC, Intel Xeon, Intel Xeon 6975P-C).", "r²SCAN single point, with a search for lower electronic states, in our DFT code, 33 runs (111 to 224 atoms): 17 to 42 s each on one H100.", "PBEsol single point, with a search for lower electronic states, in our DFT code, 23 runs (111 to 224 atoms): 12 to 26 s each on one H100.", "RPBE single point, with a search for lower electronic states, in our DFT code, 23 runs (111 to 224 atoms): 12 to 35 s each on one H100.", "r²SCAN vibrations in our DFT code, 4 runs (112 to 224 atoms): 17 to 36 s each on one H100.", "search for forms and paths on a learned potential, 2 runs (111 to 223 atoms): 3,449 to 18,132 s each on 16 vCPUs (AMD EPYC).", "r²SCAN single points on proposed structures in our DFT code, 10 runs (111 to 223 atoms): 10 to 18 s each on one H100.", "r²SCAN relaxation in our DFT code, 19 runs (111 to 224 atoms): 8 to 21 s each on one H100.", "r²SCAN climbing-image elastic band in our DFT code, 34 runs (111 to 223 atoms): 19 to 148 s each on one H100.", "r²SCAN vibrations, for some of the atoms, in our DFT code, 75 runs (111 to 223 atoms): 55 to 206 s each on one H100.", "r²SCAN single point, with a search for lower electronic states, in our DFT code, in which at least one calculation stopped for want of memory, 10 runs (223 atoms): 304 to 1,063 s each on 16 vCPUs (AMD EPYC, AMD EPYC 9R45, Intel Xeon, Intel Xeon 6975P-C).", "PBEsol single point, with a search for lower electronic states, in our DFT code, 13 runs (223 atoms): 210 to 431 s each on 16 vCPUs (AMD EPYC, AMD EPYC 9R45, Intel Xeon, Intel Xeon 6975P-C).", "RPBE single point, with a search for lower electronic states, in our DFT code, 13 runs (223 atoms): 167 to 829 s each on 16 vCPUs (AMD EPYC, AMD EPYC 9755, AMD EPYC 9R45, Intel Xeon, Intel Xeon 6975P-C).", "r²SCAN single point, with a search for lower electronic states, in our DFT code, 3 runs (223 atoms): 643 to 915 s each on 16 vCPUs (AMD EPYC, AMD EPYC 9755, Intel Xeon 6975P-C).", "r²SCAN vibrations, for some of the atoms, in our DFT code, 26 runs (223 atoms): 4,529 to 19,424 s each on 16 vCPUs (AMD EPYC, AMD EPYC 9755, AMD EPYC 9R45, Intel Xeon, Intel Xeon 6975P-C, Intel Xeon Platinum 8259CL, Intel Xeon Platinum 8488C).", "search for forms and paths on a learned potential, 2 runs (223 atoms): 10,077 to 10,331 s each on 32 vCPUs (AMD EPYC)."]}